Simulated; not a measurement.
{"formula": "LaPdGe2", "space_group": "Immm", "property": "Bader charges", "method": {"name": "r²SCAN, with Bader's analysis of the density", "program": "our DFT code", "known_error": "In our tests on over 100 crystals, our DFT code's and VASP's mean charges of an element differed by 0.01 e in the median, and by about 0.3 e at most, in perchlorates, where our DFT code's match a calculation with all the electrons."}, "notes": ["Sites are numbered by element in the order of the structure's list, and are given only where an element's atoms differ by 0.05 e or more.", "A Bader charge is not an oxidation state: in a salt it's usually smaller, and in an alloy it also counts how the atoms share the space.", "Our own script averages the atoms' charges, and gives any maximum of the density on a bond between two like atoms of a non-metal or metalloid to those atoms.", "Electrons between the atoms, as in an electride, count as an atom's unless the density has a maximum there."], "values": {"mean_charges_e": {"La": 1.53, "Pd": -0.79, "Ge": -0.37}, "charges_of_unlike_sites_e": {"La1": 1.58, "La2": 1.48, "Ge1": -0.29, "Ge2": -0.79, "Ge3": -0.2}, "mean_basin_volumes_Å3": {"La": 21.8, "Pd": 20.3, "Ge": 20.9}}, "structure": {"cell": {"a": 4.491, "b": 8.91, "c": 16.765}, "sites": [["La", "4g", 0, 0.2441, 0], ["La", "4i", 0, 0, 0.2043], ["Pd", "8l", 0, 0.2464, 0.3508], ["Ge", "4i", 0, 0, 0.4257], ["Ge", "4j", 0.5, 0, 0.0736], ["Ge", "8l", 0, 0.351, 0.1944]], "relaxed_in": "r²SCAN", "starting_structure": "a guess, made by putting other elements into another crystal's structure, and relaxing or resizing it with learned potentials"}, "ground_state": {"method": "r²SCAN", "program": "our DFT code", "energy_above_hull_meV_per_atom": 30, "magnetic_order": "none"}, "notes_on_the_results": {"notes": ["The remaining notes are on the crystal's structure and ground state.", "The crystal lies 30 meV per atom above another structure of this formula, one built by analogy with a form of NdPdGe₂, in space group Cmcm."]}, "run_times": {"this_property": ["Our DFT code, r²SCAN single point with Bader charges (16 atoms, 288 k-points): 27 s on 16 vCPUs (Intel Xeon)."]}}